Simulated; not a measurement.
{"formula": "Al2GeS4", "space_group": "Cccm", "property": "dielectric response", "method": {"name": "r²SCAN perturbation theory, at 0 K", "program": "dft", "known_error": "In our tests against measurements, in r²SCAN, electronic permittivities of main-group and closed-shell compounds were typically 4% too high (65 crystals)."}, "notes": ["The indices and the reflectance, at normal incidence, hold well below the gap and above the vibrations, and the polarisability is by Clausius and Mossotti's relation. A single permittivity is a mean over directions, and the single index and the reflectance follow from the mean electronic permittivity. The principal indices are listed lowest first, and the birefringence is their spread.", "Tensors have x along a and y in the plane of a and b, and a Born tensor is that of the atom at its site's listed position, with a row for each direction of the field. An element's sites are numbered in the structure's order.", "The listed frequencies are harmonic, at Γ and transverse, with each degenerate set given once, and a negative one is imaginary. Stability away from Γ wasn't calculated.", "The remaining notes are on the crystal's structure and ground state.", "The gap in r²SCAN is typically 20 to 30% too narrow, by our tests."], "structure": {"cell": {"a": 5.944, "b": 9.948, "c": 9.92}, "sites": [["Al", "8l", 0.0016, 0.265, 0], ["Ge", "4a", 0, 0, 0.25], ["S", "8k", 0.25, 0.25, 0.1719], ["S", "8l", 0.2266, 0.9201, 0]], "relaxed_in": "r²SCAN", "starting_structure": "a guess, made by putting other elements into another crystal's structure, and relaxing or resizing it with learned potentials"}, "values": {"static_permittivity": null, "electronic_permittivity": 7.67, "ionic_permittivity": null, "refractive_index": 2.77, "principal_refractive_indices": [2.598, 2.828, 2.872], "birefringence": 0.275, "reflectance_below_the_gap": 0.22, "electronic_polarisability_Å3_per_formula_unit": 24.1, "static_permittivity_tensor": null, "electronic_permittivity_tensor": [[6.75, 0, 0], [0, 8.25, 0], [0, 0, 8.0]], "born_charges_e": [{"site": "Al", "mean": 2.65, "tensor": [[3.37, -0.74, 0], [0, 2.33, 0], [0, 0, 2.26]]}, {"site": "Ge", "mean": 4.93, "tensor": [[3.11, 0, 0], [0, 5.8, 0], [0, 0, 5.87]]}, {"site": "S1", "mean": -2.55, "tensor": [[-2.5, -0.82, 0], [-1.2, -2.66, 0], [0, 0, -2.49]]}, {"site": "S2", "mean": -2.57, "tensor": [[-2.42, 0.53, 0], [0.35, -2.57, 0], [0, 0, -2.71]]}], "infrared_active_frequencies_cm-1": [-131, -109, -91, 87, 101, 195, 198, 200, 302, 314, 389, 392, 441, 444, 453], "permittivity_that_each_adds": null, "other_optical_frequencies_cm-1": [-136, -109, 111, 113, 114, 130, 132, 145, 156, 176, 176, 181, 196, 288, 288, 363, 364, 369, 382, 385, 385, 484, 511, 513], "highest_polar_longitudinal_frequency_cm-1": 514}, "ground_state": {"method": "r²SCAN", "program": "dft", "energy_above_hull_meV_per_atom": 128, "magnetic_order": "none"}, "notes_on_the_results": {"notes": ["The static permittivity is too unsure to count as a result. A vibration at Γ is imaginary, at 136i cm⁻¹, so in r²SCAN the crystal would distort, unless zero-point motion or heat holds it. The ions' response holds only at a minimum. Moving the atoms along the vibration at 136i cm⁻¹ would lower the space group to C2/c. From the electrons and the real vibrations alone, the static permittivity would be 10.9 along a, 11.3 along b and 10.5 along c, with a mean of 10.9. That leaves out a polar vibration that came out imaginary or at zero, so a real crystal's value may be far higher for a field along that vibration's dipole.", "The lowest optical vibration's kinetic energy is 83% Ge and 16% S, and the highest one's 71% Al and 29% S.", "By site, the lowest vibration's kinetic energy is 83% Ge and 15% S1.", "The structure's symmetry forbids piezoelectricity."]}, "run_times": {"this_property": ["r²SCAN DFPT Γ-point phonons, permittivity and Born charges with their ground state (14 atoms, 48 k-points, further k-points of its own for the field's response): 50 s on 16 vCPUs (Intel Xeon)."]}}